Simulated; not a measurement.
{"material": "P4₂/mnm RuO₂(110) on Pnma Na₂S₅(110)", "family": "metals on semiconductors and insulators", "design": {"substrate": "Na2S5", "film": "RuO2", "fit": 1}, "method": "One abrupt interface between two stoichiometric slabs in vacuum, at 0 K, with the film strained to the substrate. Indices are on the axes of each space group's standard setting. Each crystal was relaxed beforehand in r²SCAN+rVV10 in VASP. The learned potential PET-MAD ranked its faces and endings, and with D3 chose the arrangement, and but for magnetic metals and some other magnets set the film's thinning and inner displacements and each slab's far face, which DFT holds as they are. r²SCAN+rVV10 in our DFT code (PAW, 480 eV, dipole correction) relaxed up to 6 Å on each side of the interface, and the same atoms of each slab alone, for up to three pairs of endings. The values are those of the pair with the highest work of separation less the cost of its two cuts, which is the potential's less what the bare slabs gain in DFT. Band edges are those of the unstrained bulk crystals in HSE06, plus any spin–orbit shift from r²SCAN in VASP, lined up by the atoms' potentials in each slab's middle, and followed to the interface along any field there.", "check_against_measurements": {"summary": "The barriers were compared with published measurements on 249 pairs, whatever face was measured and with a pair's two barriers related by its measured gap, and were 0.45 eV off for electrons and 0.53 for holes (root mean square), with the largest misses on wide gaps. Their differences between two substrates under one metal beat predicting none, though for electrons only narrowly without the gaps of over 5 eV, but those between two metals on one substrate didn't: they were 0.44 eV off against 0.38, though 70% of those measured at 0.2 eV or more had the right sign. The works were compared with those of 62 pairs, mostly from liquid drops on ceramics or glass and then raised by 28% (the median by which the solid metals' calculated surface energies exceed their liquids' measured surface tensions), and were 0.76 J/m² too high on average, most of all on nitrides, SiC and diamond, and their differences were worse than predicting none (1.04 against 0.54 J/m²). The dipole is unchecked. Where two metals' barriers were calculated to differ by 0.65 eV or more, the measured difference was typically a third of that, so a ranking of metals is the calculation's, and may not hold in real contacts. The 25 electron barriers that were calculated at 0.6 eV or less, with 1.5 eV or more for holes, were 0.5 eV too low on average. About a fifth of the library was added after this comparison: most of its magnets, ordered alloys and semimetals, every crystal of over 24 atoms, and those with Pr, Nd or a noble gas. Eleven electron barriers with those metals, seven of them Cr's, were then 0.77 eV off, or 0.43 without Cr on BN, which was 2.2 eV too low. Three more were stopped unfinished.", "properties": {"electron barrier": {"bar": "missed, with an error in a change of substrate of 0.63 eV, against a bar of 0.40 and 1.31 for predicting no change", "least_change_taken_as_resolved": "0.65 eV"}, "hole barrier": {"bar": "missed, with an error in a change of substrate of 0.80 eV, against a bar of 0.40 and 1.71 for predicting no change", "least_change_taken_as_resolved": "0.8 eV"}}, "failed": {"a barrier's change between two metals on one substrate": "an error of 0.44 eV, against a bar of 0.40 and 0.38 for predicting no change", "work of separation": "an error in a change of 1.04 J/m², against a bar of 0.45 and 0.54 for predicting no change"}}, "known_limit": "Against measurements of liquid metals on crystals with a gap, this method's works of separation did worse than predicting no change. They are those of ideal, clean faces, and can be many times the measured ones, above all on diamond, SiC and nitrides.", "warnings": ["Only those faces of Na₂S₅ that have small cells were tried, so it may have one of lower energy.", "Nothing tests how far the two crystals would react in time, or whether this interface could be grown. Other faces, endings or oxygen contents can give very different values."], "caution": "Some of these results are doubtful; see the notes after them.", "substrate": {"formula": "Na2S5", "space_group": "Pnma", "lattice_lengths_A": [7.573, 14.385, 5.74], "face": "(110)", "cells_in_the_ending": 1, "outer_planes_before_relaxing": "NaS, S at 0.9 Å, S₃ at 1.5 Å, Na₂ at 2.2 Å (the cut goes through a plane of NaS₂, and leaves it partly filled, with NaS)", "on_the_relaxed_bare_face": "each element's outermost atom lies at a depth of 0.0 Å for S and 0.3 Å for Na", "hse06_gap_eV": 2.78, "r2scan_rvv10_gap_without_spin_orbit_coupling_eV": 1.96, "spin_orbit_coupling_included": false, "bare_ionisation_energy_eV": 5.09, "bare_electron_affinity_eV": 2.31}, "film": {"formula": "RuO2", "space_group": "P4_2/mnm", "lattice_lengths_A": [4.469, 4.469, 3.11], "face": "(110)", "cells_in_the_ending": 1, "outer_planes_before_relaxing": "O, Ru₂O₂ at 1.2 Å, O at 2.5 Å", "on_the_relaxed_bare_face": "each element's outermost atom lies at a depth of 0.0 Å for O and 1.1 Å for Ru", "note": "The lattice lengths are the unstrained crystal's, and the bare levels the strained film's.", "bare_work_function_eV": 5.52}, "fit": "9 cells of RuO₂(110) on 2 of Na₂S₅(110), with [1-13] along [001], in 186.6 Å² and 384 atoms; the film is strained by +5.0% and +0.5% in the plane and −0.4% along its normal", "values": {"electron_barrier_eV": 1.94, "hole_barrier_eV": 0.84, "work_of_separation_J_per_m2": 0.88, "shortest_distance_across_A": 2.2, "interface_dipole_eV": 1.27}, "standard_errors": {}, "definitions": {"electron_barrier_eV": "The substrate's conduction edge less the Fermi level.", "hole_barrier_eV": "The Fermi level less the substrate's valence edge.", "work_of_separation_J_per_m2": "The energy to part the interface into two relaxed slabs, with the film still strained.", "shortest_distance_across_A": "The shortest distance between an atom of the substrate and one of the film.", "interface_dipole_eV": "How far joining raises the film's levels against the substrate's, from where a common vacuum level puts them."}, "search": ["the learned potential PET-MAD, with D3's dispersion, relaxed 32 placings, and has a work of separation of 0.80 J/m² for this one", "Na₂S₅ ends, before relaxing and in one cell of its face, in NaS, S at 0.9 Å, S₃ at 1.5 Å, Na₂ at 2.2 Å (the cut goes through a plane of NaS₂, and leaves it partly filled, with NaS)", "RuO₂ ends, before relaxing and in one cell of its face, in O, Ru₂O₂ at 1.2 Å, O at 2.5 Å"], "other_endings": [], "bonding": "shortest distance across 2.20 Å (O–Na, the film's atom first); contacts within 1.17 times their covalent radii and 0.7 Å of both atoms' shortest: O–Na 5.4 per nm² at 2.20–2.68 Å, Ru–S 4.3 per nm² at 2.24–2.52 Å, Ru–Na 1.1 per nm² at 2.86–2.93 Å", "structure": {"cell_A": [[11.479, 0.0, 0.0], [0.0, 16.257, 0.0], [0.0, 0.0, 48.0]], "symbols": "S Na S S S S Na Na S S S S S Na Na S S S S S Na Na S S S S S Na Na S S S S S Na Na S S S S S Na Na S S S S S Na Na S S S S S Na Na S S S S S Na Na S S S S S Na Na S S S S S Na Na S S S S Na S S Na S S S S Na Na S S S S S Na Na S S S S S Na Na S S S S S Na Na S S S S S Na Na S S S S S Na Na S S S S S Na Na S S S S S Na Na S S S S S Na Na S S S S S Na Na S S S S S Na Na S S S S Na S O Ru Ru O O O O Ru Ru O O O O Ru Ru O O O O Ru Ru O O O O Ru Ru O O O O Ru Ru O O O O Ru Ru O O O O Ru Ru O O O O Ru Ru O O O O Ru Ru O O O O Ru Ru O O O O Ru Ru O O O O Ru Ru O O O O Ru Ru O O O O Ru Ru O O O O Ru Ru O O O O Ru Ru O O O O Ru Ru O O O O Ru Ru O O O O Ru Ru O O O O Ru Ru O O O O Ru Ru O O O O Ru Ru O O O O Ru Ru O O O O Ru Ru O O O O Ru Ru O O O O Ru Ru O O O O Ru Ru O O O O Ru Ru O O O O Ru Ru O O O O Ru Ru O O O O Ru Ru O O O O Ru Ru O O O O Ru Ru O O O O Ru Ru O O O O Ru Ru O O O", "substrate_atoms": 168, "positions_from_the_learned_potential_A": [[4.97, 3.69, 7.32], [1.48, 5.38, 7.65], [0.86, 2.81, 8.23], [4.07, 5.0, 8.67], [4.86, 10.51, 8.78], [5.03, 6.87, 8.68], [2.9, 8.74, 9.68], [0.05, 0.57, 9.68], [0.68, 10.55, 10.09], [0.86, 6.74, 10.03], [1.56, 12.45, 10.09], [3.55, 2.2, 10.66], [4.77, 14.57, 10.79], [1.22, 3.99, 10.84], [4.08, 11.83, 11.36], [1.98, 1.23, 11.57], [0.67, 13.62, 11.57], [4.47, 3.37, 12.12], [3.87, 9.1, 12.22], [3.52, 5.22, 12.21], [0.02, 7.06, 12.82], [2.88, 15.13, 12.85], [2.23, 8.9, 13.44], [1.92, 5.04, 13.5], [1.3, 10.74, 13.54], [5.1, 0.48, 13.99], [3.82, 12.84, 14.13], [1.69, 2.29, 14.15], [4.56, 10.05, 14.85], [0.95, 15.77, 14.87], [2.23, 11.87, 15.01], [4.16, 1.61, 15.45], [4.79, 7.31, 15.5], [5.1, 3.45, 15.56], [2.87, 5.29, 16.17], [0.0, 13.42, 16.17], [0.64, 7.13, 16.79], [0.95, 3.28, 16.85], [1.57, 8.98, 16.89], [3.51, 14.97, 17.34], [4.79, 11.08, 17.48], [1.18, 0.53, 17.5], [4.05, 8.29, 18.2], [1.92, 14.0, 18.22], [0.64, 10.11, 18.36], [4.44, 16.1, 18.81], [3.82, 5.54, 18.85], [3.51, 1.69, 18.91], [0.0, 3.53, 19.53], [2.87, 11.66, 19.53], [2.23, 5.37, 20.14], [1.92, 1.51, 20.2], [1.3, 7.21, 20.24], [5.1, 13.21, 20.69], [3.82, 9.31, 20.83], [1.69, 15.02, 20.85], [4.56, 6.53, 21.55], [0.95, 12.24, 21.57], [2.23, 8.34, 21.71], [4.16, 14.34, 22.16], [4.79, 3.78, 22.2], [5.15, 16.16, 22.36], [2.84, 1.66, 22.95], [11.46, 9.87, 22.82], [0.56, 3.59, 23.6], [1.04, 15.72, 23.86], [1.53, 5.43, 23.7], [4.4, 11.86, 24.57], [4.84, 7.64, 24.15], [1.43, 12.9, 24.19], [3.98, 4.66, 24.68], [2.87, 10.48, 24.6], [0.68, 6.57, 25.19], [5.7, 11.67, 26.22], [4.04, 1.88, 25.59], [4.67, 12.91, 27.68], [0.45, 14.87, 26.87], [3.99, 8.74, 26.75], [2.45, 1.2, 26.66], [3.03, 11.71, 27.8], [1.65, 2.72, 27.78], [4.91, 5.74, 26.91], [6.46, 3.3, 27.47], [3.64, 4.67, 27.98], [10.71, 3.69, 7.32], [7.22, 5.38, 7.65], [6.6, 2.81, 8.23], [9.81, 5.0, 8.67], [10.6, 10.51, 8.78], [10.77, 6.87, 8.68], [8.64, 8.74, 9.68], [5.79, 0.57, 9.68], [6.42, 10.55, 10.09], [6.6, 6.74, 10.03], [7.3, 12.45, 10.09], [9.29, 2.2, 10.66], [10.51, 14.57, 10.79], [6.96, 3.99, 10.84], [9.82, 11.83, 11.36], [7.72, 1.23, 11.57], [6.41, 13.62, 11.57], [10.21, 3.37, 12.12], [9.61, 9.1, 12.22], [9.26, 5.22, 12.21], [5.76, 7.06, 12.82], [8.62, 15.13, 12.85], [7.97, 8.9, 13.44], [7.66, 5.04, 13.5], [7.03, 10.74, 13.54], [10.84, 0.48, 13.99], [9.56, 12.84, 14.13], [7.43, 2.29, 14.15], [10.3, 10.05, 14.85], [6.69, 15.77, 14.87], [7.97, 11.87, 15.01], [9.9, 1.61, 15.45], [10.53, 7.31, 15.5], [10.84, 3.45, 15.56], [8.61, 5.29, 16.17], [5.74, 13.42, 16.17], [6.38, 7.13, 16.79], [6.69, 3.28, 16.85], [7.31, 8.98, 16.89], [9.25, 14.97, 17.34], [10.53, 11.08, 17.48], [6.92, 0.53, 17.5], [9.79, 8.29, 18.2], [7.66, 14.0, 18.22], [6.38, 10.11, 18.36], [10.18, 16.1, 18.81], [9.56, 5.54, 18.85], [9.25, 1.69, 18.91], [5.74, 3.53, 19.53], [8.61, 11.66, 19.53], [7.97, 5.37, 20.14], [7.66, 1.51, 20.2], [7.03, 7.21, 20.24], [10.84, 13.21, 20.69], [9.56, 9.31, 20.83], [7.43, 15.02, 20.85], [10.3, 6.53, 21.55], [6.69, 12.24, 21.57], [7.97, 8.34, 21.71], [9.9, 14.34, 22.16], [10.53, 3.78, 22.2], [10.98, 16.07, 22.53], [8.55, 1.75, 22.84], [5.7, 9.95, 22.84], [6.37, 3.68, 23.48], [6.66, 15.97, 23.73], [7.34, 5.54, 23.36], [9.42, 11.55, 24.15], [10.62, 7.63, 24.3], [7.13, 13.31, 24.18], [9.74, 5.08, 24.58], [8.11, 10.07, 24.57], [6.67, 6.95, 24.71], [10.15, 12.45, 25.89], [10.65, 0.86, 27.64], [9.11, 14.32, 26.2], [5.23, 16.06, 27.18], [9.0, 10.01, 27.31], [8.62, 1.12, 26.96], [7.66, 14.36, 27.65], [8.51, 2.71, 25.63], [9.15, 7.2, 27.83], [10.45, 3.77, 27.31], [7.42, 6.09, 27.85], [5.52, 13.13, 40.68], [7.44, 10.42, 39.43], [6.8, 14.03, 39.61], [7.99, 12.35, 39.6], [9.44, 10.3, 39.59], [5.53, 13.13, 38.33], [7.44, 10.42, 37.58], [5.53, 13.13, 36.39], [8.72, 11.33, 36.37], [9.89, 9.66, 36.38], [7.54, 12.99, 36.37], [7.44, 10.42, 35.16], [5.53, 13.13, 34.44], [7.44, 10.42, 33.2], [6.8, 14.05, 33.21], [7.97, 12.38, 33.19], [9.45, 10.28, 33.25], [5.53, 13.14, 32.01], [7.45, 10.39, 31.27], [5.49, 13.12, 30.1], [8.66, 11.38, 30.04], [9.9, 9.67, 29.94], [7.49, 12.98, 30.08], [7.45, 10.4, 28.88], [8.07, 14.94, 40.68], [9.99, 12.22, 39.43], [9.35, 15.84, 39.61], [10.54, 14.15, 39.6], [0.51, 12.1, 39.59], [8.08, 14.93, 38.33], [9.99, 12.23, 37.58], [8.08, 14.94, 36.39], [11.27, 13.13, 36.37], [0.96, 11.47, 36.38], [10.09, 14.79, 36.37], [9.99, 12.23, 35.16], [8.08, 14.94, 34.44], [9.98, 12.23, 33.22], [9.36, 15.84, 33.19], [10.53, 14.18, 33.25], [0.52, 12.09, 33.22], [8.07, 14.96, 31.97], [9.96, 12.26, 31.29], [8.08, 14.9, 30.01], [11.24, 13.15, 30.01], [0.94, 11.45, 30.08], [10.09, 14.84, 29.94], [9.95, 12.22, 28.93], [6.8, 5.9, 40.68], [8.71, 3.19, 39.43], [8.08, 6.8, 39.61], [9.27, 5.12, 39.6], [10.71, 3.07, 39.59], [6.8, 5.9, 38.33], [8.72, 3.2, 37.58], [6.8, 5.9, 36.39], [9.99, 4.1, 36.37], [11.17, 2.44, 36.38], [8.82, 5.76, 36.37], [8.72, 3.19, 35.16], [6.81, 5.9, 34.44], [8.72, 3.19, 33.23], [8.07, 6.81, 33.24], [9.25, 5.15, 33.22], [10.73, 3.05, 33.25], [6.79, 5.91, 32.06], [8.71, 3.17, 31.3], [6.87, 5.95, 30.11], [10.0, 4.11, 30.13], [11.16, 2.45, 30.11], [8.86, 5.74, 30.29], [8.7, 3.24, 28.94], [10.62, 0.48, 40.68], [1.06, 14.03, 39.43], [0.42, 1.39, 39.61], [1.61, 15.96, 39.6], [3.06, 13.91, 39.59], [10.63, 0.48, 38.33], [1.07, 14.03, 37.58], [10.63, 0.49, 36.39], [2.34, 14.94, 36.37], [3.51, 13.27, 36.38], [1.17, 0.34, 36.37], [1.07, 14.03, 35.16], [10.63, 0.49, 34.44], [1.06, 14.04, 33.22], [0.42, 1.38, 33.2], [1.59, 15.99, 33.22], [3.08, 13.9, 33.22], [10.65, 0.47, 31.92], [1.02, 14.04, 31.28], [10.63, 0.52, 29.96], [2.31, 14.96, 30.05], [3.49, 13.31, 30.18], [1.17, 0.38, 29.98], [1.02, 14.09, 28.88], [9.35, 7.71, 40.68], [11.27, 5.0, 39.43], [10.63, 8.61, 39.61], [0.34, 6.93, 39.6], [1.79, 4.88, 39.59], [9.35, 7.71, 38.33], [11.27, 5.0, 37.58], [9.35, 7.71, 36.39], [1.06, 5.91, 36.37], [2.24, 4.24, 36.38], [11.37, 7.57, 36.37], [11.27, 5.0, 35.16], [9.36, 7.71, 34.44], [11.28, 5.0, 33.24], [10.62, 8.62, 33.25], [0.31, 6.95, 33.24], [1.81, 4.85, 33.26], [9.34, 7.75, 32.05], [11.3, 5.0, 31.33], [9.35, 7.7, 30.09], [1.07, 5.93, 30.07], [2.21, 4.28, 30.18], [11.38, 7.59, 30.05], [11.27, 5.01, 28.94], [1.7, 2.29, 40.68], [3.61, 15.84, 39.43], [2.97, 3.19, 39.61], [4.16, 1.51, 39.6], [5.61, 15.72, 39.59], [1.7, 2.29, 38.33], [3.62, 15.84, 37.58], [1.7, 2.29, 36.39], [4.89, 0.49, 36.37], [6.06, 15.08, 36.38], [3.72, 2.15, 36.37], [3.62, 15.84, 35.16], [1.7, 2.29, 34.44], [3.61, 15.85, 33.21], [2.98, 3.19, 33.23], [4.16, 1.53, 33.24], [5.63, 15.71, 33.22], [1.72, 2.26, 32.02], [3.6, 15.87, 31.28], [1.7, 2.33, 30.06], [4.86, 0.52, 30.06], [6.06, 15.07, 29.98], [3.72, 2.19, 30.04], [3.66, 15.79, 28.93], [0.42, 9.52, 40.68], [2.34, 6.81, 39.43], [1.7, 10.42, 39.61], [2.89, 8.73, 39.6], [4.34, 6.69, 39.59], [0.43, 9.51, 38.33], [2.34, 6.81, 37.58], [0.42, 9.52, 36.39], [3.62, 7.71, 36.37], [4.79, 6.05, 36.38], [2.44, 9.37, 36.37], [2.34, 6.81, 35.16], [0.43, 9.52, 34.44], [2.33, 6.81, 33.22], [1.71, 10.43, 33.25], [2.87, 8.75, 33.24], [4.35, 6.67, 33.24], [0.42, 9.53, 32.05], [2.35, 6.84, 31.29], [0.42, 9.53, 30.21], [3.65, 7.71, 30.03], [4.86, 6.11, 30.1], [2.4, 9.39, 30.01], [2.38, 6.77, 28.93], [4.25, 4.1, 40.68], [6.16, 1.39, 39.43], [5.53, 5.0, 39.61], [6.71, 3.31, 39.6], [8.16, 1.27, 39.59], [4.25, 4.09, 38.33], [6.17, 1.39, 37.58], [4.25, 4.1, 36.39], [7.44, 2.29, 36.37], [8.61, 0.63, 36.38], [6.27, 3.95, 36.37], [6.17, 1.39, 35.16], [4.25, 4.1, 34.44], [6.17, 1.4, 33.22], [5.53, 5.01, 33.24], [6.71, 3.35, 33.25], [8.18, 1.24, 33.2], [4.29, 4.08, 32.04], [6.18, 1.39, 31.28], [4.25, 4.16, 30.08], [7.46, 2.26, 30.04], [8.61, 0.61, 29.98], [6.26, 3.98, 29.98], [6.13, 1.42, 28.86], [2.97, 11.32, 40.68], [4.89, 8.61, 39.43], [4.25, 12.22, 39.61], [5.44, 10.54, 39.6], [6.89, 8.49, 39.59], [2.98, 11.32, 38.33], [4.89, 8.61, 37.58], [2.98, 11.32, 36.39], [6.17, 9.52, 36.37], [7.34, 7.85, 36.38], [4.99, 11.18, 36.37], [4.89, 8.61, 35.16], [2.98, 11.32, 34.44], [4.88, 8.62, 33.21], [4.25, 12.24, 33.24], [5.43, 10.58, 33.23], [6.9, 8.48, 33.22], [2.96, 11.32, 32.06], [4.88, 8.65, 31.28], [2.97, 11.34, 30.1], [6.18, 9.52, 30.04], [7.35, 7.88, 30.16], [5.02, 11.16, 30.18], [4.86, 8.69, 28.92]], "relaxed_positions_A": [[4.97, 3.69, 7.32], [1.48, 5.38, 7.65], [0.86, 2.81, 8.23], [4.07, 5.0, 8.67], [4.86, 10.51, 8.78], [5.03, 6.87, 8.68], [2.9, 8.74, 9.68], [0.05, 0.57, 9.68], [0.68, 10.55, 10.09], [0.86, 6.74, 10.03], [1.56, 12.45, 10.09], [3.55, 2.2, 10.66], [4.77, 14.57, 10.79], [1.22, 3.99, 10.84], [4.08, 11.83, 11.36], [1.98, 1.23, 11.57], [0.67, 13.62, 11.57], [4.47, 3.37, 12.12], [3.87, 9.1, 12.22], [3.52, 5.22, 12.21], [0.02, 7.06, 12.82], [2.88, 15.13, 12.85], [2.23, 8.9, 13.44], [1.92, 5.04, 13.5], [1.3, 10.74, 13.54], [5.1, 0.48, 13.99], [3.82, 12.84, 14.13], [1.69, 2.29, 14.15], [4.56, 10.05, 14.85], [0.95, 15.77, 14.87], [2.23, 11.87, 15.01], [4.16, 1.61, 15.45], [4.79, 7.31, 15.5], [5.1, 3.45, 15.56], [2.87, 5.29, 16.17], [0.0, 13.42, 16.17], [0.64, 7.13, 16.79], [0.95, 3.28, 16.85], [1.57, 8.98, 16.89], [3.51, 14.97, 17.34], [4.79, 11.08, 17.48], [1.18, 0.53, 17.5], [4.05, 8.29, 18.2], [1.92, 14.0, 18.22], [0.64, 10.11, 18.36], [4.44, 16.1, 18.81], [3.82, 5.54, 18.85], [3.51, 1.69, 18.91], [0.0, 3.53, 19.53], [2.87, 11.66, 19.53], [2.23, 5.37, 20.14], [1.92, 1.51, 20.2], [1.3, 7.21, 20.24], [5.1, 13.21, 20.69], [3.82, 9.31, 20.83], [1.69, 15.02, 20.85], [4.56, 6.53, 21.55], [0.95, 12.24, 21.57], [2.23, 8.34, 21.71], [4.16, 14.34, 22.16], [4.79, 3.78, 22.2], [5.19, 16.13, 22.37], [2.85, 1.67, 22.91], [11.5, 9.87, 22.81], [0.57, 3.59, 23.59], [1.06, 15.7, 23.86], [1.57, 5.42, 23.65], [4.35, 11.81, 24.62], [4.86, 7.64, 24.13], [1.4, 12.87, 24.23], [3.97, 4.67, 24.66], [2.8, 10.46, 24.62], [0.72, 6.61, 25.13], [5.66, 11.66, 26.22], [3.98, 1.83, 25.51], [4.69, 12.95, 27.69], [0.59, 15.09, 26.86], [4.06, 8.71, 26.71], [2.66, 1.11, 26.86], [2.96, 11.78, 27.83], [1.69, 2.63, 27.77], [4.97, 5.56, 26.92], [6.59, 3.26, 27.4], [3.56, 4.67, 27.99], [10.71, 3.69, 7.32], [7.22, 5.38, 7.65], [6.6, 2.81, 8.23], [9.81, 5.0, 8.67], [10.6, 10.51, 8.78], [10.77, 6.87, 8.68], [8.64, 8.74, 9.68], [5.79, 0.57, 9.68], [6.42, 10.55, 10.09], [6.6, 6.74, 10.03], [7.3, 12.45, 10.09], [9.29, 2.2, 10.66], [10.51, 14.57, 10.79], [6.96, 3.99, 10.84], [9.82, 11.83, 11.36], [7.72, 1.23, 11.57], [6.41, 13.62, 11.57], [10.21, 3.37, 12.12], [9.61, 9.1, 12.22], [9.26, 5.22, 12.21], [5.76, 7.06, 12.82], [8.62, 15.13, 12.85], [7.97, 8.9, 13.44], [7.66, 5.04, 13.5], [7.03, 10.74, 13.54], [10.84, 0.48, 13.99], [9.56, 12.84, 14.13], [7.43, 2.29, 14.15], [10.3, 10.05, 14.85], [6.69, 15.77, 14.87], [7.97, 11.87, 15.01], [9.9, 1.61, 15.45], [10.53, 7.31, 15.5], [10.84, 3.45, 15.56], [8.61, 5.29, 16.17], [5.74, 13.42, 16.17], [6.38, 7.13, 16.79], [6.69, 3.28, 16.85], [7.31, 8.98, 16.89], [9.25, 14.97, 17.34], [10.53, 11.08, 17.48], [6.92, 0.53, 17.5], [9.79, 8.29, 18.2], [7.66, 14.0, 18.22], [6.38, 10.11, 18.36], [10.18, 16.1, 18.81], [9.56, 5.54, 18.85], [9.25, 1.69, 18.91], [5.74, 3.53, 19.53], [8.61, 11.66, 19.53], [7.97, 5.37, 20.14], [7.66, 1.51, 20.2], [7.03, 7.21, 20.24], [10.84, 13.21, 20.69], [9.56, 9.31, 20.83], [7.43, 15.02, 20.85], [10.3, 6.53, 21.55], [6.69, 12.24, 21.57], [7.97, 8.34, 21.71], [9.9, 14.34, 22.16], [10.53, 3.78, 22.2], [11.0, 16.06, 22.52], [8.6, 1.73, 22.92], [5.71, 9.94, 22.85], [6.36, 3.63, 23.54], [6.69, 15.93, 23.77], [7.33, 5.49, 23.36], [9.45, 11.52, 24.17], [10.65, 7.68, 24.29], [7.19, 13.23, 24.23], [9.73, 5.14, 24.66], [8.08, 10.09, 24.63], [6.68, 6.87, 24.72], [10.23, 12.37, 25.91], [10.52, 0.89, 27.7], [9.27, 14.29, 26.23], [5.54, 16.11, 27.14], [8.97, 10.01, 27.31], [8.69, 0.98, 26.72], [7.78, 14.32, 27.63], [8.72, 2.68, 25.56], [9.19, 7.19, 27.85], [10.52, 3.63, 27.35], [7.47, 6.07, 27.81], [5.49, 13.16, 40.65], [7.4, 10.45, 39.41], [6.76, 14.06, 39.59], [7.95, 12.38, 39.57], [9.4, 10.33, 39.57], [5.49, 13.15, 38.31], [7.41, 10.45, 37.55], [5.49, 13.16, 36.37], [8.68, 11.35, 36.34], [9.85, 9.69, 36.35], [7.51, 13.02, 36.35], [7.41, 10.45, 35.13], [5.49, 13.16, 34.42], [7.41, 10.44, 33.2], [6.77, 14.06, 33.2], [7.94, 12.41, 33.2], [9.43, 10.3, 33.21], [5.49, 13.16, 32.01], [7.43, 10.45, 31.3], [5.43, 13.1, 30.1], [8.63, 11.37, 30.03], [9.88, 9.65, 29.95], [7.45, 12.95, 30.09], [7.41, 10.43, 28.85], [8.04, 14.96, 40.65], [9.95, 12.25, 39.41], [9.32, 15.86, 39.59], [10.5, 14.18, 39.57], [0.47, 12.13, 39.57], [8.04, 14.96, 38.31], [9.96, 12.26, 37.55], [8.04, 14.97, 36.37], [11.23, 13.16, 36.34], [0.92, 11.5, 36.35], [10.06, 14.82, 36.35], [9.96, 12.26, 35.13], [8.04, 14.96, 34.42], [9.96, 12.26, 33.19], [9.32, 15.87, 33.19], [10.48, 14.22, 33.2], [0.49, 12.11, 33.21], [8.03, 14.97, 31.97], [9.96, 12.27, 31.27], [8.03, 14.9, 30.03], [11.24, 13.17, 29.99], [0.91, 11.46, 30.04], [10.04, 14.82, 29.98], [9.93, 12.24, 28.96], [6.76, 5.93, 40.65], [8.68, 3.22, 39.41], [8.04, 6.83, 39.59], [9.23, 5.15, 39.57], [10.68, 3.1, 39.57], [6.77, 5.93, 38.31], [8.68, 3.22, 37.55], [6.77, 5.93, 36.37], [9.96, 4.13, 36.34], [11.13, 2.46, 36.35], [8.78, 5.79, 36.35], [8.68, 3.22, 35.13], [6.77, 5.93, 34.42], [8.68, 3.22, 33.2], [8.05, 6.83, 33.21], [9.21, 5.18, 33.22], [10.7, 3.07, 33.21], [6.77, 5.92, 32.01], [8.66, 3.16, 31.29], [6.84, 5.95, 30.08], [9.97, 4.12, 30.12], [11.11, 2.48, 30.12], [8.85, 5.73, 30.25], [8.7, 3.24, 28.95], [10.59, 0.51, 40.65], [1.02, 14.06, 39.41], [0.39, 1.41, 39.59], [1.58, 15.99, 39.57], [3.02, 13.94, 39.57], [10.59, 0.51, 38.31], [1.03, 14.06, 37.55], [10.59, 0.51, 36.37], [2.3, 14.97, 36.34], [3.48, 13.3, 36.35], [1.13, 0.37, 36.35], [1.03, 14.06, 35.13], [10.6, 0.51, 34.42], [1.02, 14.06, 33.2], [0.39, 1.41, 33.2], [1.56, 16.02, 33.2], [3.05, 13.91, 33.2], [10.61, 0.5, 31.97], [0.98, 14.06, 31.29], [10.55, 0.49, 30.02], [2.28, 14.96, 30.03], [3.42, 13.34, 30.17], [1.12, 0.34, 29.99], [1.01, 14.07, 28.81], [9.31, 7.74, 40.65], [11.23, 5.03, 39.41], [10.59, 8.64, 39.59], [0.3, 6.96, 39.57], [1.75, 4.91, 39.57], [9.32, 7.74, 38.31], [11.23, 5.03, 37.55], [9.32, 7.74, 36.37], [1.03, 5.94, 36.34], [2.2, 4.27, 36.35], [11.33, 7.6, 36.35], [11.23, 5.03, 35.13], [9.32, 7.74, 34.42], [11.24, 5.03, 33.23], [10.59, 8.63, 33.22], [0.29, 6.99, 33.22], [1.78, 4.88, 33.23], [9.33, 7.76, 32.02], [11.26, 5.04, 31.34], [9.32, 7.7, 30.08], [1.03, 5.91, 30.05], [2.15, 4.27, 30.16], [11.35, 7.61, 30.05], [11.25, 5.01, 28.9], [1.66, 2.32, 40.65], [3.58, 15.87, 39.41], [2.94, 3.22, 39.59], [4.13, 1.54, 39.57], [5.57, 15.75, 39.57], [1.67, 2.32, 38.31], [3.58, 15.87, 37.55], [1.66, 2.32, 36.37], [4.85, 0.52, 36.34], [6.03, 15.11, 36.35], [3.68, 2.18, 36.35], [3.58, 15.87, 35.13], [1.67, 2.32, 34.42], [3.58, 15.87, 33.19], [2.94, 3.22, 33.21], [4.11, 1.57, 33.21], [5.59, 15.71, 33.2], [1.69, 2.31, 32.01], [3.56, 15.88, 31.27], [1.64, 2.3, 30.06], [4.86, 0.53, 30.03], [6.02, 15.06, 29.98], [3.7, 2.18, 30.04], [3.63, 15.8, 28.94], [0.38, 9.55, 40.65], [2.3, 6.83, 39.41], [1.66, 10.45, 39.59], [2.85, 8.76, 39.57], [4.3, 6.71, 39.57], [0.39, 9.54, 38.31], [2.3, 6.84, 37.55], [0.39, 9.55, 36.37], [3.58, 7.74, 36.34], [4.75, 6.08, 36.35], [2.4, 9.4, 36.35], [2.3, 6.84, 35.13], [0.39, 9.55, 34.42], [2.31, 6.84, 33.2], [1.67, 10.46, 33.22], [2.84, 8.8, 33.21], [4.33, 6.68, 33.21], [0.39, 9.55, 32.04], [2.33, 6.83, 31.28], [0.4, 9.53, 30.2], [3.64, 7.71, 30.01], [4.84, 6.11, 30.05], [2.38, 9.41, 30.01], [2.34, 6.78, 28.97], [4.21, 4.13, 40.65], [6.13, 1.42, 39.41], [5.49, 5.03, 39.59], [6.68, 3.34, 39.57], [8.13, 1.3, 39.57], [4.22, 4.12, 38.31], [6.13, 1.42, 37.55], [4.21, 4.13, 36.37], [7.4, 2.32, 36.34], [8.58, 0.66, 36.35], [6.23, 3.98, 36.35], [6.13, 1.42, 35.13], [4.22, 4.13, 34.42], [6.13, 1.41, 33.21], [5.49, 5.03, 33.21], [6.66, 3.38, 33.21], [8.15, 1.26, 33.21], [4.23, 4.13, 32.02], [6.13, 1.4, 31.3], [4.22, 4.13, 30.07], [7.4, 2.26, 30.02], [8.52, 0.59, 30.0], [6.23, 3.98, 29.95], [6.11, 1.41, 28.78], [2.93, 11.35, 40.65], [4.85, 8.64, 39.41], [4.21, 12.25, 39.59], [5.4, 10.57, 39.57], [6.85, 8.52, 39.57], [2.94, 11.35, 38.31], [4.85, 8.64, 37.55], [2.94, 11.35, 36.37], [6.13, 9.55, 36.34], [7.3, 7.88, 36.35], [4.95, 11.21, 36.35], [4.86, 8.64, 35.13], [2.94, 11.35, 34.42], [4.85, 8.65, 33.2], [4.21, 12.26, 33.21], [5.38, 10.6, 33.21], [6.88, 8.49, 33.21], [2.94, 11.33, 32.01], [4.84, 8.62, 31.3], [2.94, 11.36, 30.08], [6.13, 9.53, 30.03], [7.29, 7.93, 30.12], [4.97, 11.14, 30.1], [4.85, 8.65, 28.83]], "largest_force_eV_per_A": 0.077}, "notes_on_the_results": {"warnings": ["Na₂S₅'s bare levels, and so the dipole, are those of its partly filled plane, and may be far from a real surface's. So may the line-up, where the crystals hardly bond.", "The joined cell has rearranged, moving an atom of S in Na₂S₅ by 2.8 Å, and another search could end elsewhere.", "The crystals have begun to react or mix, and the values include that. These atoms have lost at least half of their shortest bonds to their own crystal, and are bonded to the other: 3 S of Na₂S₅ (from S to Ru)."]}, "run_times": ["structure search with the learned potential PET-MAD and D3 (384 atoms): 1,701 s on 16 vCPUs (AMD EPYC).", "r²SCAN+rVV10 potentials and edges of a bulk crystal in our DFT code (28 atoms): 12 s on 16 vCPUs (AMD EPYC).", "HSE06 band edges of a bulk crystal in our DFT code (28 atoms): 9 s on 60 vCPUs (AMD EPYC).", "r²SCAN+rVV10 relaxation of a slab in our DFT code (384 atoms): 1,757 s on 60 vCPUs (Intel Xeon).", "r²SCAN+rVV10 single point of a slab in our DFT code (384 atoms): 536 s on 60 vCPUs (AMD EPYC).", "r²SCAN+rVV10 relaxation of a slab in our DFT code, 2 runs (168 to 216 atoms): 255 to 579 s each on 16 vCPUs (Intel Xeon).", "r²SCAN+rVV10 single point of a slab in our DFT code, 2 runs (168 to 216 atoms): 231 to 366 s each on 16 vCPUs (Intel Xeon)."]}